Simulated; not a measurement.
{"material": "Pn-3m Cu₂O(111) on Fm-3m ZrO₂(111)", "family": "junctions of semiconductors and insulators", "design": {"substrate": "ZrO2 Fm-3m", "film": "Cu2O", "fit": 1}, "method": "One abrupt interface between two stoichiometric slabs in vacuum, at 0 K, with the film strained to the substrate. Indices are on the axes of each space group's standard setting. Each crystal was relaxed beforehand in r²SCAN+rVV10 in VASP. The learned potential PET-MAD ranked its faces and endings, and with D3 chose the arrangement, and but for magnetic metals and some other magnets set the film's thinning and inner displacements and each slab's far face, which DFT holds as they are. r²SCAN+rVV10 in our DFT code (PAW, 480 eV, dipole correction) relaxed up to 6 Å on each side of the interface, and the same atoms of each slab alone, for up to three pairs of endings. The values are those of the pair with the highest work of separation less the cost of its two cuts, which is the potential's less what the bare slabs gain in DFT. Band edges are those of the unstrained bulk crystals in HSE06, plus any spin–orbit shift from r²SCAN in VASP, lined up by the atoms' potentials in each slab's middle, and followed to the interface along any field there.", "check_against_measurements": {"summary": "The valence offsets were compared with published measurements on 103 pairs, whatever face was measured, and the conduction offsets on 40, many of them derived from measured gaps. They were 0.91 and 0.93 eV off (root mean square). Half of the valence offsets were within 0.38 eV, but 19 missed by over 1 eV, and the worst by 3.9 eV. Sorted afterwards, those with a face that is said to be made neutral by a partly filled plane, or with a warning of a field, did no better than predicting no change, and those with a gap of over 6 eV were about 1.2 eV off. The work and the dipole are unchecked. About a fifth of the library was added after this comparison: most of its magnets, ordered alloys and semimetals, every crystal of over 24 atoms, and those with Pr, Nd or a noble gas.", "properties": {"valence offset": {"bar": "missed, with a mean error in a change of 0.92 eV, against a bar of 0.35 and 1.76 for predicting no change", "least_change_taken_as_resolved": "0.95 eV"}, "conduction offset": {"bar": "missed, with a mean error in a change of 0.70 eV, against a bar of 0.35 and 1.42 for predicting no change", "least_change_taken_as_resolved": "0.95 eV"}}}, "known_limit": "Our DFT code often warns that a k-mesh, which is shifted off Γ, lacks the crystal's symmetry. For 107 bulk crystals with that warning, the HSE06 gaps were within 0.1 eV of VASP's. Its effect on the slabs is untested.", "warnings": ["Nothing tests how far the two crystals would react in time, or whether this interface could be grown. Other faces, endings or oxygen contents can give very different values."], "caution": "Some of these results are doubtful; see the notes after them.", "substrate": {"formula": "ZrO2", "space_group": "Fm-3m", "lattice_lengths_A": [5.081, 5.081, 5.081], "face": "(111)", "cells_in_the_ending": 1, "outer_planes_before_relaxing": "O, Zr at 0.7 Å, O at 1.5 Å, O at 2.9 Å", "on_the_relaxed_bare_face": "each element's outermost atom lies at a depth of 0.0 Å for O and 0.8 Å for Zr", "hse06_gap_eV": 5.0, "r2scan_rvv10_gap_without_spin_orbit_coupling_eV": 3.89, "spin_orbit_coupling_included": true, "bare_ionisation_energy_eV": 7.88, "bare_electron_affinity_eV": 2.89}, "film": {"formula": "Cu2O", "space_group": "Pn-3m", "lattice_lengths_A": [4.24, 4.24, 4.24], "face": "(111)", "cells_in_the_ending": 1, "outer_planes_before_relaxing": "O, Cu₄ at 0.6 Å, O at 1.2 Å, O at 2.4 Å", "on_the_relaxed_bare_face": "each element's outermost atom lies at a depth of 0.0 Å for O and 0.5 Å for Cu", "note": "The lattice lengths are the unstrained crystal's, and the bare levels the strained film's.", "hse06_gap_eV": 1.95, "r2scan_rvv10_gap_without_spin_orbit_coupling_eV": 0.79, "spin_orbit_coupling_included": true, "bare_ionisation_energy_eV": 5.58, "bare_electron_affinity_eV": 3.63}, "fit": "1 cell of Cu₂O(111) on 3 of ZrO₂(111), with [1-10] along [1-21], in 33.5 Å² and 117 atoms; the film is strained by +3.8% and +3.8% in the plane and −6.2% along its normal", "values": {"valence_offset_eV": 2.34, "conduction_offset_eV": -0.7, "work_of_separation_J_per_m2": 1.46, "shortest_distance_across_A": 1.86, "interface_dipole_eV": 0.04, "alignment": "straddling (type I), with the lower conduction edge in Cu₂O and the higher valence edge in Cu₂O"}, "standard_errors": {}, "definitions": {"valence_offset_eV": "The film's valence edge less the substrate's.", "conduction_offset_eV": "The film's conduction edge less the substrate's.", "work_of_separation_J_per_m2": "The energy to part the interface into two relaxed slabs, with the film still strained.", "shortest_distance_across_A": "The shortest distance between an atom of the substrate and one of the film.", "interface_dipole_eV": "How far joining raises the film's levels against the substrate's, from where a common vacuum level puts them."}, "search": ["the learned potential PET-MAD, with D3's dispersion, relaxed 32 placings, and has a work of separation of 1.64 J/m² for this one", "ZrO₂ ends, before relaxing and in one cell of its face, in O, Zr at 0.7 Å, O at 1.5 Å, O at 2.9 Å", "Cu₂O ends, before relaxing and in one cell of its face, in O, Cu₄ at 0.6 Å, O at 1.2 Å, O at 2.4 Å"], "other_endings": [], "bonding": "shortest distance across 1.86 Å (Cu–O, the film's atom first); contacts within 1.17 times their covalent radii and 0.7 Å of both atoms' shortest: Cu–O 3.0 per nm² at 1.86 Å, O–Zr 3.0 per nm² at 2.11 Å", "structure": {"cell_A": [[0.0, 6.223, 0.0], [-5.389, -3.111, 0.0], [0.0, 0.0, 53.76]], "symbols": "O Zr O O Zr O O Zr O O Zr O O Zr O O Zr O O Zr O O Zr O O Zr O O Zr O O Zr O O Zr O O Zr O O Zr O O Zr O O Zr O O Zr O O Zr O O Zr O O Zr O O Zr O O Cu Cu Cu Cu O O Cu Cu Cu Cu O O Cu Cu Cu Cu O O Cu Cu Cu Cu O O Cu Cu Cu Cu O O Cu Cu Cu Cu O O Cu Cu Cu Cu O O Cu Cu Cu Cu O O Cu Cu Cu Cu O", "substrate_atoms": 63, "positions_from_the_learned_potential_A": [[-3.59, 2.07, 7.01], [-3.59, -0.01, 7.8], [-1.79, 1.04, 8.54], [-3.59, -0.0, 9.95], [-1.8, 1.03, 10.7], [-3.59, 2.07, 11.43], [-1.8, 1.04, 12.9], [-3.59, 2.07, 13.63], [-3.59, 0.0, 14.36], [-3.59, 2.07, 15.83], [-3.59, -0.0, 16.56], [-1.8, 1.04, 17.3], [-3.59, -0.0, 18.76], [-1.8, 1.04, 19.5], [-3.59, 2.07, 20.23], [-1.81, 1.07, 21.69], [-3.63, 2.1, 22.42], [-3.49, -0.02, 23.23], [-3.78, 2.1, 24.66], [-3.54, -0.01, 25.31], [-1.94, 1.14, 26.06], [-5.39, -1.04, 7.01], [-0.0, 6.21, 7.8], [-3.59, 4.15, 8.54], [-5.39, 3.11, 9.95], [-3.6, -2.08, 10.7], [-5.39, -1.04, 11.43], [-3.59, -2.07, 12.9], [-5.39, -1.04, 13.63], [-0.0, 0.0, 14.36], [-5.39, -1.04, 15.83], [-0.0, 0.0, 16.56], [-3.59, -2.07, 17.3], [-0.0, 0.0, 18.76], [-3.59, -2.07, 19.5], [-5.39, -1.04, 20.23], [-3.58, -2.05, 21.69], [-5.39, -1.08, 22.38], [-0.01, 0.02, 23.05], [-0.01, 2.04, 24.54], [-5.39, -2.94, 25.41], [-3.48, -2.0, 26.08], [-1.79, 5.19, 7.01], [-1.8, 3.1, 7.8], [-5.39, 1.04, 8.54], [-1.8, 3.11, 9.95], [-0.0, 4.15, 10.7], [-1.8, 5.18, 11.43], [-0.0, 4.15, 12.9], [-1.8, 5.19, 13.63], [-1.8, 3.11, 14.36], [-1.8, 5.19, 15.83], [-1.8, 3.11, 16.56], [-0.0, 4.15, 17.3], [-1.8, 3.11, 18.76], [0.0, 4.15, 19.5], [-1.8, 5.19, 20.23], [-5.38, 0.99, 21.74], [-1.76, 5.2, 22.41], [-1.88, 3.12, 23.22], [-1.55, 5.16, 24.72], [-1.86, 3.09, 25.3], [-5.23, 0.52, 26.44], [-4.11, -0.39, 46.75], [-0.83, 5.14, 45.92], [-3.16, 4.36, 46.25], [-0.47, 2.77, 46.27], [-3.26, 1.14, 46.27], [-2.31, 2.72, 45.95], [-0.26, 0.05, 44.5], [-2.17, 2.94, 44.1], [-4.7, 1.66, 43.94], [-2.03, 0.09, 43.97], [-4.74, -1.52, 44.06], [-3.85, 0.04, 43.6], [-2.04, 3.16, 42.26], [-3.83, 0.05, 41.79], [-1.14, 1.61, 41.79], [-3.83, 3.16, 41.79], [-1.14, 4.72, 41.79], [-0.24, 0.05, 41.33], [-3.83, 0.05, 39.96], [-0.24, 0.05, 39.5], [-2.93, -1.51, 39.5], [-0.24, 3.16, 39.5], [-2.93, 1.6, 39.5], [-2.04, 3.16, 39.03], [-0.24, 0.05, 37.67], [-2.03, 3.16, 37.2], [-4.73, 1.61, 37.2], [-2.04, 0.05, 37.2], [-4.73, -1.51, 37.2], [-3.83, 0.05, 36.74], [-2.04, 3.16, 35.37], [-3.83, 0.05, 34.91], [-1.14, 1.61, 34.91], [-3.83, 3.16, 34.91], [-1.14, 4.72, 34.91], [-0.24, 0.05, 34.44], [-3.83, 0.05, 33.08], [-0.24, 0.05, 32.61], [-2.93, -1.51, 32.61], [-0.24, 3.16, 32.61], [-2.93, 1.6, 32.61], [-2.04, 3.16, 32.17], [-0.24, 0.04, 30.8], [-2.05, 3.15, 30.34], [-4.68, 1.61, 30.37], [-2.03, 0.02, 30.27], [-4.72, -1.52, 30.32], [-3.82, 0.03, 29.84], [-2.04, 3.14, 28.52], [-4.51, 0.23, 28.12], [-1.1, 1.53, 28.21], [-3.87, 3.1, 28.25], [-1.16, 4.79, 28.25], [-0.19, 0.01, 27.56]], "relaxed_positions_A": [[-3.59, 2.07, 7.01], [-3.59, -0.01, 7.8], [-1.79, 1.04, 8.54], [-3.59, -0.0, 9.95], [-1.8, 1.03, 10.7], [-3.59, 2.07, 11.43], [-1.8, 1.04, 12.9], [-3.59, 2.07, 13.63], [-3.59, 0.0, 14.36], [-3.59, 2.07, 15.83], [-3.59, 0.0, 16.56], [-1.8, 1.04, 17.3], [-3.59, 0.0, 18.76], [-1.8, 1.04, 19.5], [-3.59, 2.07, 20.23], [-1.82, 1.08, 21.68], [-3.63, 2.09, 22.44], [-3.49, -0.02, 23.24], [-3.8, 2.11, 24.65], [-3.55, -0.01, 25.32], [-1.95, 1.14, 26.04], [-5.39, -1.04, 7.01], [-0.0, 6.21, 7.8], [-3.59, 4.15, 8.54], [-5.39, 3.11, 9.95], [-3.6, -2.08, 10.7], [-5.39, -1.04, 11.43], [-3.59, -2.07, 12.9], [-5.39, -1.04, 13.63], [0.0, 0.0, 14.36], [-5.39, -1.04, 15.83], [0.0, 0.0, 16.56], [-3.59, -2.07, 17.3], [0.0, 0.0, 18.76], [-3.59, -2.07, 19.5], [-5.39, -1.04, 20.23], [-3.57, -2.05, 21.68], [-5.39, -1.09, 22.4], [-0.01, 0.02, 23.0], [-0.01, 2.01, 24.55], [-5.39, -2.95, 25.48], [-3.47, -1.99, 26.07], [-1.79, 5.19, 7.01], [-1.8, 3.1, 7.8], [-5.39, 1.04, 8.54], [-1.8, 3.11, 9.95], [-0.0, 4.15, 10.7], [-1.8, 5.18, 11.43], [0.0, 4.15, 12.9], [-1.8, 5.19, 13.63], [-1.8, 3.11, 14.36], [-1.8, 5.19, 15.83], [-1.8, 3.11, 16.56], [0.0, 4.15, 17.3], [-1.8, 3.11, 18.76], [0.0, 4.15, 19.5], [-1.8, 5.19, 20.23], [-5.38, 0.97, 21.73], [-1.75, 5.2, 22.44], [-1.88, 3.11, 23.23], [-1.52, 5.16, 24.7], [-1.85, 3.1, 25.32], [-5.24, 0.54, 26.42], [-4.13, -0.39, 46.78], [-0.85, 5.14, 45.95], [-3.18, 4.36, 46.28], [-0.49, 2.77, 46.3], [-3.28, 1.14, 46.3], [-2.33, 2.72, 45.98], [-0.27, 0.05, 44.53], [-2.19, 2.94, 44.13], [-4.71, 1.66, 43.97], [-2.05, 0.09, 44.0], [-4.76, -1.52, 44.09], [-3.86, 0.04, 43.63], [-2.05, 3.16, 42.29], [-3.85, 0.05, 41.82], [-1.15, 1.61, 41.82], [-3.85, 3.16, 41.82], [-1.15, 4.72, 41.82], [-0.26, 0.05, 41.36], [-3.85, 0.05, 39.99], [-0.25, 0.05, 39.53], [-2.95, -1.5, 39.53], [-0.26, 3.16, 39.53], [-2.95, 1.61, 39.53], [-2.05, 3.16, 39.07], [-0.26, 0.05, 37.7], [-2.05, 3.16, 37.23], [-4.75, 1.61, 37.23], [-2.05, 0.05, 37.23], [-4.75, -1.51, 37.23], [-3.85, 0.05, 36.77], [-2.05, 3.16, 35.4], [-3.85, 0.05, 34.94], [-1.15, 1.61, 34.94], [-3.85, 3.16, 34.94], [-1.15, 4.72, 34.94], [-0.26, 0.05, 34.47], [-3.85, 0.05, 33.11], [-0.25, 0.05, 32.64], [-2.95, -1.5, 32.64], [-0.26, 3.16, 32.64], [-2.95, 1.61, 32.64], [-2.05, 3.16, 32.19], [-0.26, 0.05, 30.83], [-2.07, 3.15, 30.36], [-4.71, 1.6, 30.4], [-2.06, 0.05, 30.32], [-4.74, -1.51, 30.35], [-3.85, 0.04, 29.83], [-2.06, 3.15, 28.53], [-4.54, 0.26, 28.13], [-1.1, 1.54, 28.29], [-3.89, 3.08, 28.31], [-1.22, 4.83, 28.3], [-0.21, 0.02, 27.58]], "largest_force_eV_per_A": 0.037}, "notes_on_the_results": {"warnings": ["Alone, the slab of Cu₂O has rearranged, moving an atom of Cu by 1.4 Å. Its bare levels are that slab's, and the work is measured against it."]}, "run_times": ["structure search with the learned potential PET-MAD and D3 (117 atoms): 197 s on 16 vCPUs (Intel Xeon).", "r²SCAN+rVV10 potentials and edges of a bulk crystal in our DFT code, 2 runs (3 to 6 atoms): 3 to 6 s each on 16 vCPUs (AMD EPYC).", "HSE06 band edges of a bulk crystal in our DFT code, 2 runs (3 to 6 atoms): 7 to 9 s each on 16 vCPUs (AMD EPYC, Intel Xeon).", "r²SCAN+rVV10 relaxation of a slab in our DFT code, 3 runs (54 to 117 atoms): 46 to 825 s each on 16 vCPUs (AMD EPYC).", "r²SCAN+rVV10 single point of a slab in our DFT code, 3 runs (54 to 117 atoms): 30 to 137 s each on 16 vCPUs (AMD EPYC, Intel Xeon)."]}